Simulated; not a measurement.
{"material": "C2/c Y₂GeO₅(20-1) on R3m ZrCl₂(0001)", "family": "junctions of semiconductors and insulators", "design": {"substrate": "ZrCl2", "film": "Y2GeO5", "fit": 1}, "method": "One abrupt interface between two stoichiometric slabs in vacuum, at 0 K, with the film strained to the substrate. Indices are on the axes of each space group's standard setting. Each crystal was relaxed beforehand in r²SCAN+rVV10 in VASP. The learned potential PET-MAD ranked its faces and endings, and with D3 chose the arrangement, and but for magnetic metals and some other magnets set the film's thinning and inner displacements and each slab's far face, which DFT holds as they are. r²SCAN+rVV10 in our DFT code (PAW, 480 eV, dipole correction) relaxed up to 6 Å on each side of the interface, and the same atoms of each slab alone, for up to three pairs of endings. The values are those of the pair with the highest work of separation less the cost of its two cuts, which is the potential's less what the bare slabs gain in DFT. Band edges are those of the unstrained bulk crystals in HSE06, plus any spin–orbit shift from r²SCAN in VASP, lined up by the atoms' potentials in each slab's middle, and followed to the interface along any field there.", "check_against_measurements": {"summary": "The valence offsets were compared with published measurements on 103 pairs, whatever face was measured, and the conduction offsets on 40, many of them derived from measured gaps. They were 0.91 and 0.93 eV off (root mean square). Half of the valence offsets were within 0.38 eV, but 19 missed by over 1 eV, and the worst by 3.9 eV. Sorted afterwards, those with a face that is said to be made neutral by a partly filled plane, or with a warning of a field, did no better than predicting no change, and those with a gap of over 6 eV were about 1.2 eV off. The work and the dipole are unchecked. About a fifth of the library was added after this comparison: most of its magnets, ordered alloys and semimetals, every crystal of over 24 atoms, and those with Pr, Nd or a noble gas.", "properties": {"valence offset": {"bar": "missed, with a mean error in a change of 0.92 eV, against a bar of 0.35 and 1.76 for predicting no change", "least_change_taken_as_resolved": "0.95 eV"}, "conduction offset": {"bar": "missed, with a mean error in a change of 0.70 eV, against a bar of 0.35 and 1.42 for predicting no change", "least_change_taken_as_resolved": "0.95 eV"}}}, "known_limit": "Our DFT code often warns that a k-mesh, which is shifted off Γ, lacks the crystal's symmetry. For 107 bulk crystals with that warning, the HSE06 gaps were within 0.1 eV of VASP's. Its effect on the slabs is untested.", "warnings": ["Only those faces of Y₂GeO₅ that have small cells were tried, so it may have one of lower energy.", "Nothing tests how far the two crystals would react in time, or whether this interface could be grown. Other faces, endings or oxygen contents can give very different values."], "caution": "Some of these results are doubtful; see the notes after them.", "substrate": {"formula": "ZrCl2", "space_group": "R3m", "lattice_lengths_A": [3.389, 3.389, 19.423], "face": "(0001)", "cells_in_the_ending": 1, "outer_planes_before_relaxing": "Cl, Zr at 1.7 Å", "on_the_relaxed_bare_face": "each element's outermost atom lies at a depth of 0.0 Å for Cl and 1.7 Å for Zr", "hse06_gap_eV": 1.37, "r2scan_rvv10_gap_without_spin_orbit_coupling_eV": 1.02, "spin_orbit_coupling_included": true, "bare_ionisation_energy_eV": 4.35, "bare_electron_affinity_eV": 2.99}, "film": {"formula": "Y2GeO5", "space_group": "C2/c", "lattice_lengths_A": [14.874, 6.804, 10.409], "face": "(20-1)", "cells_in_the_ending": 1, "outer_planes_before_relaxing": "O, YO at 1.2 Å, YGeO at 1.5 Å, O₂ at 1.8 Å", "on_the_relaxed_bare_face": "each element's outermost atom lies at a depth of 0.0 Å for O, 1.1 Å for Y and 1.2 Å for Ge", "note": "The lattice lengths are the unstrained crystal's, and the bare levels the strained film's.", "hse06_gap_eV": 5.86, "r2scan_rvv10_gap_without_spin_orbit_coupling_eV": 4.73, "spin_orbit_coupling_included": true, "bare_ionisation_energy_eV": 7.49, "bare_electron_affinity_eV": 1.63}, "fit": "2 cells of Y₂GeO₅(20-1) on 12 of ZrCl₂(0001), with [010] along [1-210], in 119.4 Å² and 304 atoms; the film is strained by −0.4% and −2.6% in the plane and +1.1% along its normal", "values": {"valence_offset_eV": -2.88, "conduction_offset_eV": 1.61, "work_of_separation_J_per_m2": 0.27, "shortest_distance_across_A": 2.75, "interface_dipole_eV": 0.26, "alignment": "straddling (type I), with the lower conduction edge in ZrCl₂ and the higher valence edge in ZrCl₂"}, "standard_errors": {}, "definitions": {"valence_offset_eV": "The film's valence edge less the substrate's.", "conduction_offset_eV": "The film's conduction edge less the substrate's.", "work_of_separation_J_per_m2": "The energy to part the interface into two relaxed slabs, with the film still strained.", "shortest_distance_across_A": "The shortest distance between an atom of the substrate and one of the film.", "interface_dipole_eV": "How far joining raises the film's levels against the substrate's, from where a common vacuum level puts them."}, "search": ["the learned potential PET-MAD, with D3's dispersion, relaxed 32 placings, and has a work of separation of 0.27 J/m² for this one", "ZrCl₂ ends, before relaxing and in one cell of its face, in Cl, Zr at 1.7 Å", "Y₂GeO₅ ends, before relaxing and in one cell of its face, in O, YO at 1.2 Å, YGeO at 1.5 Å, O₂ at 1.8 Å"], "other_endings": [], "bonding": "shortest distance across 2.75 Å (O–Cl, the film's atom first); contacts within 1.17 times their covalent radii and 0.7 Å of both atoms' shortest: Y–Cl 1.7 per nm² at 3.18–3.40 Å", "structure": {"cell_A": [[-6.778, 0.0, 0.0], [0.0, -17.609, 0.0], [0.0, 0.0, 57.6]], "symbols": "Cl Zr Cl Cl Zr Cl Cl Zr Cl Cl Zr Cl Cl Zr Cl Cl Zr Cl Cl Zr Cl Cl Zr Cl Cl Zr Cl Cl Zr Cl Cl Zr Cl Cl Zr Cl Cl Zr Cl Cl Zr Cl Cl Zr Cl Cl Zr Cl Cl Zr Cl Cl Zr Cl Cl Zr Cl Cl Zr Cl Cl Zr Cl Cl Zr Cl Cl Zr Cl Cl Zr Cl Cl Zr Cl Cl Zr Cl Cl Zr Cl Cl Zr Cl Cl Zr Cl Cl Zr Cl Cl Zr Cl Cl Zr Cl Cl Zr Cl Cl Zr Cl Cl Zr Cl Cl Zr Cl Cl Zr Cl Cl Zr Cl Cl Zr Cl Cl Zr Cl Cl Zr Cl Cl Zr Cl Cl Zr Cl Cl Zr Cl Cl Zr Cl Cl Zr Cl Cl Zr Cl Cl Zr Cl O O Y O Y Ge O O O O Ge Y O Y O O O O Y O Y Ge O O O O Ge Y O Y O O O O Y O Y Ge O O O O Ge Y O Y O O O O Y O Y Ge O O O O Ge Y O Y O O O O Y O Y Ge O O O O Ge Y O Y O O O O Y O Y Ge O O O O Ge Y O Y O O O O Y O Y Ge O O O O Ge Y O Y O O O O Y O Y Ge O O O O Ge Y O Y O O O O Y O Y Ge O O O O Ge Y O Y O O O O Y O Y Ge O O O O Ge Y O Y O O", "substrate_atoms": 144, "positions_from_the_learned_potential_A": [[-3.39, -13.7, 7.23], [-3.39, -11.74, 8.95], [-3.39, -13.7, 10.66], [-3.39, -11.74, 13.68], [-5.08, -12.72, 15.4], [-5.08, -14.67, 17.11], [-5.08, -12.72, 20.16], [-3.39, -13.7, 21.87], [-5.08, -12.72, 23.59], [-3.37, -13.7, 26.65], [-3.37, -11.73, 28.36], [-3.34, -13.69, 30.1], [-6.78, -13.7, 7.23], [-0.0, -11.74, 8.95], [-6.78, -13.7, 10.66], [-0.0, -11.74, 13.68], [-1.69, -12.72, 15.4], [-1.69, -14.67, 17.11], [-1.69, -12.72, 20.16], [-0.0, -13.7, 21.87], [-1.69, -12.72, 23.59], [-6.75, -13.69, 26.65], [-6.76, -11.74, 28.37], [-6.76, -13.7, 30.13], [-1.69, -10.76, 7.23], [-1.7, -8.8, 8.95], [-1.69, -10.76, 10.66], [-1.69, -8.8, 13.68], [-3.39, -9.78, 15.4], [-3.39, -11.74, 17.11], [-3.39, -9.78, 20.16], [-1.69, -10.76, 21.87], [-3.39, -9.78, 23.59], [-1.67, -10.77, 26.63], [-1.68, -8.8, 28.34], [-1.69, -10.75, 30.06], [-3.39, -7.83, 7.23], [-3.39, -5.87, 8.95], [-3.39, -7.83, 10.66], [-3.39, -5.87, 13.68], [-5.08, -6.85, 15.4], [-5.08, -8.8, 17.11], [-5.08, -6.85, 20.16], [-3.39, -7.83, 21.87], [-5.08, -6.85, 23.59], [-3.38, -7.84, 26.61], [-3.38, -5.87, 28.33], [-3.37, -7.82, 30.06], [-5.08, -10.76, 7.23], [-5.08, -8.8, 8.95], [-5.08, -10.76, 10.66], [-5.08, -8.8, 13.68], [-0.0, -9.78, 15.4], [-6.78, -11.74, 17.11], [-0.0, -9.78, 20.16], [-5.08, -10.76, 21.87], [-6.78, -9.78, 23.59], [-5.07, -10.77, 26.64], [-5.07, -8.8, 28.35], [-5.06, -10.76, 30.07], [-6.78, -7.83, 7.23], [-0.0, -5.87, 8.95], [-6.78, -7.83, 10.66], [-0.0, -5.87, 13.68], [-1.69, -6.85, 15.4], [-1.69, -8.8, 17.11], [-1.69, -6.85, 20.16], [-0.0, -7.83, 21.87], [-1.69, -6.85, 23.59], [-6.76, -7.83, 26.61], [-6.76, -5.86, 28.31], [-6.77, -7.79, 30.01], [-1.69, -4.89, 7.23], [-1.7, -2.93, 8.95], [-1.69, -4.89, 10.66], [-1.69, -2.93, 13.68], [-3.39, -3.91, 15.4], [-3.39, -5.87, 17.11], [-3.39, -3.91, 20.16], [-1.69, -4.89, 21.87], [-3.39, -3.91, 23.59], [-1.68, -4.9, 26.59], [-1.67, -2.94, 28.3], [-1.69, -4.88, 30.02], [-3.39, -1.96, 7.23], [-3.39, -17.61, 8.95], [-3.39, -1.96, 10.66], [-3.39, -0.0, 13.68], [-5.08, -0.98, 15.4], [-5.08, -2.93, 17.11], [-5.08, -0.98, 20.16], [-3.39, -1.96, 21.87], [-5.08, -0.98, 23.59], [-3.37, -1.95, 26.6], [-3.37, -0.0, 28.34], [-3.36, -2.0, 29.97], [-5.08, -4.89, 7.23], [-5.08, -2.93, 8.95], [-5.08, -4.89, 10.66], [-5.08, -2.93, 13.68], [-0.0, -3.91, 15.4], [-6.78, -5.87, 17.11], [-0.0, -3.91, 20.16], [-5.08, -4.89, 21.87], [-6.78, -3.91, 23.59], [-5.06, -4.9, 26.58], [-5.07, -2.95, 28.31], [-5.08, -4.9, 30.12], [-6.78, -1.96, 7.23], [-0.0, -17.61, 8.95], [-6.78, -1.96, 10.66], [-0.0, -0.0, 13.68], [-1.69, -0.98, 15.4], [-1.69, -2.93, 17.11], [-1.69, -0.98, 20.16], [-0.0, -1.96, 21.87], [-1.69, -0.98, 23.59], [-6.75, -1.94, 26.6], [-6.75, -17.61, 28.35], [-6.76, -1.97, 30.05], [-1.69, -16.63, 7.23], [-1.7, -14.67, 8.95], [-1.69, -16.63, 10.66], [-1.69, -14.67, 13.68], [-3.39, -15.65, 15.4], [-3.39, -17.61, 17.11], [-3.39, -15.65, 20.16], [-1.69, -16.63, 21.87], [-3.39, -15.65, 23.59], [-1.67, -16.62, 26.63], [-1.66, -14.67, 28.36], [-1.67, -16.65, 30.06], [-5.08, -16.63, 7.23], [-5.08, -14.67, 8.95], [-5.08, -16.63, 10.66], [-5.08, -14.67, 13.68], [-0.0, -15.65, 15.4], [-6.78, -17.61, 17.11], [-0.0, -15.65, 20.16], [-5.08, -16.63, 21.87], [-6.78, -15.65, 23.59], [-5.06, -16.62, 26.63], [-5.06, -14.68, 28.38], [-5.06, -16.64, 30.08], [-0.73, -3.16, 50.37], [-0.07, -7.02, 49.63], [-2.18, -7.55, 49.27], [-2.16, -5.32, 49.15], [-0.04, -4.86, 49.1], [-1.11, -2.03, 49.14], [-4.71, -4.01, 48.8], [-6.77, -0.64, 49.24], [-4.0, -6.79, 48.21], [-0.41, -2.84, 47.68], [-3.54, -5.09, 48.11], [-5.03, -1.93, 48.05], [-2.67, -1.48, 48.51], [-5.82, -7.99, 47.99], [-4.65, -17.33, 47.61], [-6.34, -5.9, 47.08], [-2.99, -4.54, 46.56], [-4.5, -2.02, 46.0], [-2.11, -2.53, 45.86], [-2.45, -0.01, 45.69], [-4.73, -17.42, 45.39], [-6.56, -5.49, 45.42], [-3.33, -7.56, 45.25], [-0.55, -3.98, 45.03], [-0.41, -1.42, 44.77], [-0.87, -6.6, 44.65], [-1.1, -17.44, 44.53], [-2.89, -5.52, 44.51], [-5.18, -5.34, 44.34], [-5.47, -2.86, 44.19], [-3.13, -3.32, 43.97], [-4.86, -0.78, 43.39], [-4.86, -8.19, 42.91], [-3.14, -5.65, 42.33], [-5.47, -6.12, 42.11], [-5.18, -3.63, 41.97], [-2.89, -3.45, 41.79], [-4.49, -0.33, 41.77], [-0.88, -2.37, 41.65], [-0.41, -7.55, 41.53], [-0.46, -5.05, 41.1], [-3.39, -1.43, 40.97], [-6.55, -3.46, 40.86], [-1.37, -0.34, 40.84], [-5.86, -0.16, 40.66], [-2.18, -6.48, 40.52], [-4.52, -6.95, 40.3], [-2.79, -4.41, 39.72], [-6.17, -3.01, 39.23], [-1.13, -0.47, 38.65], [-5.57, -0.94, 38.44], [-2.46, -7.26, 38.29], [-4.76, -7.08, 38.11], [-3.16, -3.96, 38.1], [-6.77, -5.99, 37.97], [-3.89, -2.39, 37.83], [-3.7, -17.43, 37.61], [-4.3, -5.05, 37.36], [-1.08, -7.11, 37.21], [-6.28, -3.97, 37.23], [-1.8, -3.78, 36.94], [-2.15, -1.27, 36.78], [-6.56, -1.77, 36.62], [-4.68, -8.05, 36.04], [-1.33, -6.71, 35.56], [-6.38, -4.07, 35.0], [-1.81, -4.62, 34.66], [-1.64, -2.32, 34.16], [-6.06, -1.85, 34.57], [-4.12, -7.48, 34.5], [-3.92, -0.96, 34.97], [-3.66, -5.78, 34.39], [-4.35, -3.1, 33.33], [-6.38, -17.39, 33.79], [-3.2, -1.75, 33.53], [-0.83, -7.74, 33.54], [-5.48, -7.26, 33.42], [-5.48, -5.03, 33.28], [-0.82, -5.59, 33.01], [-3.48, -0.58, 32.32], [-4.12, -11.97, 50.37], [-3.46, -15.82, 49.63], [-5.57, -16.36, 49.27], [-5.55, -14.12, 49.15], [-3.43, -13.66, 49.1], [-4.5, -10.84, 49.14], [-1.32, -12.81, 48.8], [-3.38, -9.44, 49.24], [-0.61, -15.59, 48.21], [-3.8, -11.64, 47.68], [-0.15, -13.9, 48.11], [-1.64, -10.74, 48.05], [-6.06, -10.28, 48.51], [-2.43, -16.8, 47.99], [-1.26, -8.53, 47.61], [-2.95, -14.71, 47.08], [-6.37, -13.34, 46.56], [-1.11, -10.83, 46.0], [-5.49, -11.34, 45.86], [-5.84, -8.81, 45.69], [-1.34, -8.62, 45.39], [-3.18, -14.3, 45.42], [-6.72, -16.36, 45.25], [-3.94, -12.78, 45.03], [-3.8, -10.23, 44.77], [-4.26, -15.41, 44.65], [-4.48, -8.64, 44.53], [-6.28, -14.32, 44.51], [-1.79, -14.14, 44.34], [-2.08, -11.66, 44.19], [-6.52, -12.12, 43.97], [-1.47, -9.59, 43.39], [-1.47, -16.99, 42.91], [-6.52, -14.45, 42.33], [-2.08, -14.92, 42.11], [-1.8, -12.44, 41.97], [-6.28, -12.26, 41.79], [-1.1, -9.14, 41.77], [-4.27, -11.17, 41.65], [-3.8, -16.36, 41.53], [-3.85, -13.85, 41.1], [-0.0, -10.23, 40.97], [-3.17, -12.27, 40.86], [-4.76, -9.15, 40.84], [-2.47, -8.97, 40.66], [-5.57, -15.29, 40.52], [-1.13, -15.75, 40.3], [-6.18, -13.22, 39.72], [-2.79, -11.81, 39.23], [-4.51, -9.28, 38.65], [-2.18, -9.74, 38.44], [-5.85, -16.06, 38.29], [-1.37, -15.88, 38.11], [-6.55, -12.76, 38.1], [-3.38, -14.8, 37.97], [-0.5, -11.2, 37.82], [-0.31, -8.62, 37.6], [-0.91, -13.85, 37.36], [-4.47, -15.91, 37.22], [-2.89, -12.78, 37.23], [-5.19, -12.57, 36.95], [-5.54, -10.07, 36.78], [-3.16, -10.57, 36.62], [-1.3, -16.86, 36.05], [-4.74, -15.51, 35.57], [-3.0, -12.87, 35.01], [-5.23, -13.41, 34.67], [-5.0, -11.12, 34.14], [-2.65, -10.66, 34.58], [-0.76, -16.29, 34.5], [-0.49, -9.76, 34.96], [-0.29, -14.59, 34.38], [-0.92, -11.94, 33.37], [-2.94, -8.58, 33.8], [-6.56, -10.58, 33.51], [-4.27, -16.52, 33.55], [-2.14, -16.05, 33.47], [-2.12, -13.83, 33.29], [-4.24, -14.38, 33.02], [-0.12, -9.45, 32.28]], "relaxed_positions_A": [[-3.39, -13.7, 7.23], [-3.39, -11.74, 8.95], [-3.39, -13.7, 10.66], [-3.39, -11.74, 13.68], [-5.08, -12.72, 15.4], [-5.08, -14.67, 17.11], [-5.08, -12.72, 20.16], [-3.39, -13.7, 21.87], [-5.08, -12.72, 23.59], [-3.37, -13.7, 26.67], [-3.37, -11.73, 28.37], [-3.35, -13.68, 30.1], [-6.78, -13.7, 7.23], [-0.0, -11.74, 8.95], [-6.78, -13.7, 10.66], [0.0, -11.74, 13.68], [-1.69, -12.72, 15.4], [-1.69, -14.67, 17.11], [-1.69, -12.72, 20.16], [0.0, -13.7, 21.87], [-1.69, -12.72, 23.59], [-6.75, -13.69, 26.68], [-6.76, -11.74, 28.39], [-6.76, -13.7, 30.14], [-1.69, -10.76, 7.23], [-1.7, -8.8, 8.95], [-1.69, -10.76, 10.66], [-1.69, -8.8, 13.68], [-3.39, -9.78, 15.4], [-3.39, -11.74, 17.11], [-3.39, -9.78, 20.16], [-1.69, -10.76, 21.87], [-3.39, -9.78, 23.59], [-1.67, -10.77, 26.66], [-1.68, -8.8, 28.35], [-1.69, -10.75, 30.07], [-3.39, -7.83, 7.23], [-3.39, -5.87, 8.95], [-3.39, -7.83, 10.66], [-3.39, -5.87, 13.68], [-5.08, -6.85, 15.4], [-5.08, -8.8, 17.11], [-5.08, -6.85, 20.16], [-3.39, -7.83, 21.87], [-5.08, -6.85, 23.59], [-3.38, -7.84, 26.64], [-3.38, -5.87, 28.33], [-3.37, -7.81, 30.08], [-5.08, -10.76, 7.23], [-5.08, -8.8, 8.95], [-5.08, -10.76, 10.66], [-5.08, -8.8, 13.68], [0.0, -9.78, 15.4], [-6.78, -11.74, 17.11], [0.0, -9.78, 20.16], [-5.08, -10.76, 21.87], [-6.78, -9.78, 23.59], [-5.07, -10.77, 26.66], [-5.07, -8.8, 28.36], [-5.06, -10.75, 30.08], [-6.78, -7.83, 7.23], [-0.0, -5.87, 8.95], [-6.78, -7.83, 10.66], [0.0, -5.87, 13.68], [-1.69, -6.85, 15.4], [-1.69, -8.8, 17.11], [-1.69, -6.85, 20.16], [0.0, -7.83, 21.87], [-1.69, -6.85, 23.59], [-6.76, -7.84, 26.63], [-6.77, -5.86, 28.32], [-6.77, -7.78, 30.02], [-1.69, -4.89, 7.23], [-1.7, -2.93, 8.95], [-1.69, -4.89, 10.66], [-1.69, -2.93, 13.68], [-3.39, -3.91, 15.4], [-3.39, -5.87, 17.11], [-3.39, -3.91, 20.16], [-1.69, -4.89, 21.87], [-3.39, -3.91, 23.59], [-1.69, -4.9, 26.6], [-1.68, -2.94, 28.31], [-1.69, -4.88, 30.02], [-3.39, -1.96, 7.23], [-3.39, -17.61, 8.95], [-3.39, -1.96, 10.66], [-3.39, 0.0, 13.68], [-5.08, -0.98, 15.4], [-5.08, -2.93, 17.11], [-5.08, -0.98, 20.16], [-3.39, -1.96, 21.87], [-5.08, -0.98, 23.59], [-3.38, -1.94, 26.61], [-3.37, -0.0, 28.36], [-3.37, -2.0, 29.97], [-5.08, -4.89, 7.23], [-5.08, -2.93, 8.95], [-5.08, -4.89, 10.66], [-5.08, -2.93, 13.68], [0.0, -3.91, 15.4], [-6.78, -5.87, 17.11], [0.0, -3.91, 20.16], [-5.08, -4.89, 21.87], [-6.78, -3.91, 23.59], [-5.07, -4.9, 26.61], [-5.07, -2.94, 28.32], [-5.08, -4.89, 30.1], [-6.78, -1.96, 7.23], [-0.0, -17.61, 8.95], [-6.78, -1.96, 10.66], [0.0, 0.0, 13.68], [-1.69, -0.98, 15.4], [-1.69, -2.93, 17.11], [-1.69, -0.98, 20.16], [0.0, -1.96, 21.87], [-1.69, -0.98, 23.59], [-6.76, -1.94, 26.62], [-6.76, -17.61, 28.36], [-6.77, -1.97, 30.06], [-1.69, -16.63, 7.23], [-1.7, -14.67, 8.95], [-1.69, -16.63, 10.66], [-1.69, -14.67, 13.68], [-3.39, -15.65, 15.4], [-3.39, -17.61, 17.11], [-3.39, -15.65, 20.16], [-1.69, -16.63, 21.87], [-3.39, -15.65, 23.59], [-1.68, -16.62, 26.65], [-1.67, -14.68, 28.38], [-1.68, -16.65, 30.08], [-5.08, -16.63, 7.23], [-5.08, -14.67, 8.95], [-5.08, -16.63, 10.66], [-5.08, -14.67, 13.68], [0.0, -15.65, 15.4], [-6.78, -17.61, 17.11], [0.0, -15.65, 20.16], [-5.08, -16.63, 21.87], [-6.78, -15.65, 23.59], [-5.07, -16.61, 26.66], [-5.06, -14.67, 28.39], [-5.06, -16.64, 30.09], [-0.73, -3.17, 50.34], [-0.07, -7.02, 49.6], [-2.17, -7.56, 49.25], [-2.16, -5.32, 49.12], [-0.03, -4.86, 49.08], [-1.11, -2.04, 49.12], [-4.71, -4.01, 48.78], [-6.77, -0.64, 49.21], [-4.0, -6.79, 48.18], [-0.4, -2.84, 47.66], [-3.53, -5.1, 48.08], [-5.02, -1.94, 48.02], [-2.67, -1.48, 48.48], [-5.82, -8.0, 47.96], [-4.65, -17.34, 47.58], [-6.33, -5.91, 47.05], [-2.98, -4.54, 46.53], [-4.49, -2.03, 45.98], [-2.1, -2.54, 45.84], [-2.44, -0.01, 45.67], [-4.73, -17.43, 45.37], [-6.56, -5.5, 45.4], [-3.33, -7.56, 45.22], [-0.55, -3.98, 45.01], [-0.41, -1.43, 44.74], [-0.87, -6.61, 44.62], [-1.09, -17.45, 44.5], [-2.89, -5.52, 44.48], [-5.17, -5.34, 44.31], [-5.46, -2.86, 44.16], [-3.13, -3.32, 43.94], [-4.86, -0.79, 43.37], [-4.86, -8.19, 42.88], [-3.13, -5.65, 42.3], [-5.47, -6.12, 42.08], [-5.18, -3.64, 41.94], [-2.89, -3.46, 41.76], [-4.49, -0.34, 41.74], [-0.88, -2.37, 41.62], [-0.41, -7.56, 41.5], [-0.46, -5.05, 41.07], [-3.39, -1.43, 40.94], [-6.55, -3.47, 40.83], [-1.37, -0.35, 40.81], [-5.86, -0.17, 40.63], [-2.18, -6.49, 40.49], [-4.51, -6.95, 40.27], [-2.79, -4.42, 39.69], [-6.17, -3.02, 39.2], [-1.12, -0.48, 38.63], [-5.57, -0.94, 38.41], [-2.46, -7.26, 38.27], [-4.75, -7.08, 38.09], [-3.16, -3.96, 38.07], [-6.77, -6.0, 37.94], [-3.88, -2.39, 37.82], [-3.7, -17.43, 37.58], [-4.3, -5.05, 37.34], [-1.07, -7.11, 37.19], [-6.28, -3.98, 37.2], [-1.8, -3.78, 36.92], [-2.15, -1.27, 36.75], [-6.55, -1.78, 36.6], [-4.66, -8.06, 36.02], [-1.32, -6.7, 35.53], [-6.38, -4.08, 34.98], [-1.82, -4.61, 34.64], [-1.64, -2.31, 34.16], [-6.06, -1.86, 34.55], [-4.12, -7.49, 34.47], [-3.92, -0.96, 34.97], [-3.64, -5.8, 34.33], [-4.32, -3.11, 33.34], [-6.39, -17.4, 33.76], [-3.2, -1.74, 33.53], [-0.86, -7.72, 33.51], [-5.51, -7.26, 33.43], [-5.48, -5.03, 33.25], [-0.82, -5.57, 32.98], [-3.5, -0.58, 32.32], [-4.12, -11.97, 50.34], [-3.46, -15.83, 49.6], [-5.56, -16.36, 49.25], [-5.55, -14.13, 49.12], [-3.42, -13.67, 49.08], [-4.5, -10.84, 49.12], [-1.32, -12.82, 48.78], [-3.38, -9.45, 49.21], [-0.61, -15.6, 48.18], [-3.79, -11.65, 47.66], [-0.15, -13.9, 48.08], [-1.64, -10.74, 48.02], [-6.06, -10.29, 48.48], [-2.43, -16.8, 47.96], [-1.26, -8.53, 47.58], [-2.94, -14.71, 47.05], [-6.37, -13.35, 46.53], [-1.11, -10.83, 45.98], [-5.49, -11.34, 45.84], [-5.83, -8.82, 45.67], [-1.34, -8.62, 45.37], [-3.17, -14.3, 45.4], [-6.72, -16.37, 45.22], [-3.94, -12.79, 45.01], [-3.8, -10.23, 44.74], [-4.26, -15.41, 44.62], [-4.48, -8.65, 44.5], [-6.27, -14.33, 44.48], [-1.78, -14.15, 44.31], [-2.07, -11.67, 44.16], [-6.52, -12.13, 43.94], [-1.47, -9.59, 43.37], [-1.47, -17.0, 42.88], [-6.52, -14.46, 42.3], [-2.08, -14.92, 42.08], [-1.79, -12.44, 41.94], [-6.28, -12.26, 41.76], [-1.1, -9.14, 41.74], [-4.27, -11.18, 41.62], [-3.8, -16.36, 41.5], [-3.85, -13.86, 41.07], [-0.0, -10.24, 40.94], [-3.16, -12.27, 40.83], [-4.76, -9.15, 40.81], [-2.47, -8.97, 40.63], [-5.57, -15.29, 40.49], [-1.13, -15.76, 40.27], [-6.18, -13.22, 39.69], [-2.78, -11.82, 39.2], [-4.51, -9.28, 38.63], [-2.18, -9.75, 38.41], [-5.85, -16.07, 38.27], [-1.36, -15.89, 38.09], [-6.55, -12.77, 38.07], [-3.38, -14.8, 37.94], [-0.49, -11.2, 37.81], [-0.31, -8.63, 37.58], [-0.91, -13.86, 37.33], [-4.46, -15.92, 37.19], [-2.89, -12.79, 37.2], [-5.19, -12.58, 36.92], [-5.54, -10.07, 36.75], [-3.16, -10.58, 36.6], [-1.28, -16.87, 36.03], [-4.73, -15.5, 35.54], [-3.01, -12.88, 34.98], [-5.24, -13.4, 34.65], [-5.01, -11.11, 34.16], [-2.65, -10.67, 34.56], [-0.76, -16.3, 34.48], [-0.5, -9.75, 34.96], [-0.27, -14.61, 34.33], [-0.91, -11.95, 33.39], [-2.96, -8.59, 33.77], [-6.57, -10.57, 33.52], [-4.3, -16.5, 33.52], [-2.17, -16.05, 33.48], [-2.12, -13.84, 33.27], [-4.25, -14.36, 33.0], [-0.13, -9.45, 32.28]], "largest_force_eV_per_A": 0.059}, "notes_on_the_results": {"warnings": ["The joined cell has rearranged, moving an atom of O in Y₂GeO₅ by 1.2 Å, and another search could end elsewhere."]}, "run_times": ["structure search with the learned potential PET-MAD and D3 (304 atoms): 936 s on 16 vCPUs (AMD EPYC).", "r²SCAN+rVV10 potentials and edges of a bulk crystal in our DFT code, 2 runs (3 to 32 atoms): 5 to 24 s each on 16 vCPUs (AMD EPYC, Intel Xeon).", "HSE06 band edges of a bulk crystal in our DFT code (3 atoms): 15 s on 16 vCPUs (Intel Xeon).", "HSE06 band edges of a bulk crystal in our DFT code (32 atoms): 8 s on 60 vCPUs (AMD EPYC).", "r²SCAN+rVV10 relaxation of a slab in our DFT code (304 atoms): 909 s on 60 vCPUs (Intel Xeon).", "r²SCAN+rVV10 single point of a slab in our DFT code (304 atoms): 344 s on 60 vCPUs (AMD EPYC).", "r²SCAN+rVV10 relaxation of a slab in our DFT code, 2 runs (144 to 160 atoms): 130 to 241 s each on 16 vCPUs (AMD EPYC, Intel Xeon).", "r²SCAN+rVV10 single point of a slab in our DFT code, 2 runs (144 to 160 atoms): 119 to 187 s each on 16 vCPUs (AMD EPYC)."]}